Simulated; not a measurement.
{"formula": "Hf4SnTe5", "space_group": "C2/m", "property": "Bader charges", "method": {"name": "r²SCAN+rVV10, with Bader's analysis of the density", "program": "our DFT code", "known_error": "In our tests on over 100 crystals, our DFT code's and VASP's mean charges of an element differed by 0.01 e in the median, and by about 0.3 e at most, in perchlorates, where our DFT code's match a calculation with all the electrons."}, "notes": ["Sites are numbered by element in the order of the structure's list, and are given only where an element's atoms differ by 0.05 e or more.", "A Bader charge is not an oxidation state: in a salt it's usually smaller, and in an alloy it also counts how the atoms share the space.", "Our own script averages the atoms' charges, and gives any maximum of the density on a bond between two like atoms of a non-metal or metalloid to those atoms.", "Electrons between the atoms, as in an electride, count as an atom's unless the density has a maximum there.", "The values leave out spin–orbit coupling."], "values": {"mean_charges_e": {"Hf": 1.66, "Sn": -1.6, "Te": -1.0}, "charges_of_unlike_sites_e": {"Hf1": 1.69, "Hf2": 1.62, "Te1": -1.05, "Te2": -1.06, "Te3": -0.92}, "mean_basin_volumes_Å3": {"Hf": 15.6, "Sn": 30.9, "Te": 37.5}}, "structure": {"cell": {"a": 17.508, "b": 3.993, "c": 8.198, "beta": 101.69}, "sites": [["Hf", "4i", 0.1663, 0, 0.0773], ["Hf", "4i", 0.5036, 0, 0.2439], ["Sn", "2a", 0, 0, 0], ["Te", "2c", 0, 0, 0.5], ["Te", "4i", 0.3325, 0, 0.1836], ["Te", "4i", 0.3314, 0, 0.6673]], "relaxed_in": "r²SCAN+rVV10", "starting_structure": "a guess, made by putting other elements into a known structure and scaling its cell"}, "ground_state": {"method": "r²SCAN+rVV10", "program": "our DFT code", "energy_above_hull_meV_per_atom": 113, "magnetic_order": "none"}, "run_times": {"this_property": ["Our DFT code, r²SCAN+rVV10 single point with Bader charges (10 atoms, 360 k-points): 38 s on 16 vCPUs (Intel Xeon)."]}}